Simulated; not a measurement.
{"formula": "ZrV2Ru5B2", "space_group": "P4/mbm", "property": "orbital make-up of the electronic states", "method": {"name": "r²SCAN, with Löwdin's projections of the states", "program": "our DFT code", "known_error": "In our tests on 61 crystals, our DFT code and VASP agreed within 0.05 eV on a centre and 1 point on a share nine times in ten, but another choice of orbitals often changes a share by 10 to 60% of itself, and typically moves a centre by 0.1 eV, or by 0.3 for an early metal's d and 0.7 for a metal's p."}, "notes": ["Our DFT code projects the states on free atoms' orbitals, made orthogonal by Löwdin's method, and our own script averages over energy, so counts and shares are approximate.", "A shell's centre is the mean energy of the middle 80% of its filled states, over all its element's atoms, and its marks are the means around their 10% and 90% points. Its count includes its share of the bonds, so a formally empty shell has one too.", "Energies are from the Fermi level, and states are counted down to −12 eV, or −17 for Zr 4d, V 3d and B 2p. A shell may have gaps between its marks, so its centre is a mean and needn't be a level. Weight in a distant band can pull a mark far out, and the centre too.", "Densities of states are of both spins, and are converged to about 5%, except beside narrow peaks and in dips. Those at the Fermi level are averaged over about 0.1 eV, so beside a steep edge they take in its tail.", "The rest of the states lies in shells that aren't named, such as most elements' outer s, or in no orbital, as between the atoms. Most metals' empty p shells aren't projected on, so their neighbours' counts and shares take in part of that weight.", "The remaining notes are on the crystal's structure and ground state.", "r²SCAN can give a metal moments that are too large, or that the real one lacks, and can choose the wrong order."], "caution": "The crystal's structure or ground state is in some doubt; see the notes after the results.", "values": {"filled_shells": {"Zr 4d": {"electrons_per_atom": 3.1, "centre_eV": -2.87, "lower_mark_eV": -4.9, "upper_mark_eV": -1.1}, "V 3d": {"electrons_per_atom": 3.7, "centre_eV": -1.81, "lower_mark_eV": -4.2, "upper_mark_eV": -0.4}, "Ru 4d": {"electrons_per_atom": 7.3, "centre_eV": -2.88, "lower_mark_eV": -5.5, "upper_mark_eV": -0.8}, "B 2p": {"electrons_per_atom": 2.4, "centre_eV": -4.51, "lower_mark_eV": -6.2, "upper_mark_eV": -1.4}}, "states_at_the_fermi_level_per_eV_per_atom": 0.25, "mean_states_per_eV_per_atom_in_ranges_from_the_fermi_level": {"−1.5 to 0 eV": 0.92, "−0.3 to 0 eV": 0.47, "0 to 0.3 eV": 0.21, "0 to 1.5 eV": 0.81}, "shares_at_the_fermi_level_percent": {"Ru 4d": 42, "V 3d": 36, "B 2p": 6, "Zr 4d": 4, "the rest": 13}, "states_at_the_fermi_level_per_eV_per_atom_of_its_element": {"Zr 4d": 0.092, "V 3d": 0.45, "Ru 4d": 0.21, "B 2p": 0.074}}, "structure": {"cell": {"a": 9.303, "c": 2.991}, "sites": [["Zr", "2a", 0, 0, 0], ["V", "4g", 0.1768, 0.6768, 0], ["Ru", "2c", 0, 0.5, 0.5], ["Ru", "8j", 0.076, 0.2199, 0.5], ["B", "4g", 0.3785, 0.8785, 0]], "relaxed_in": "r²SCAN", "starting_structure": "a guess, made by putting other elements into a known structure and scaling its cell"}, "ground_state": {"method": "r²SCAN", "program": "our DFT code", "energy_above_hull_meV_per_atom": 228, "magnetic_order": "antiferromagnetic", "kind_of_order_is_decided_in_this_method": false}, "notes_on_the_results": {"notes": ["Within 1.5 eV of the Fermi level the density of states, per eV and atom and averaged over about 0.1 eV, is highest (1.27) at −1.40 eV. Within 1.5 eV of the Fermi level it is lowest (0.20) at +0.15 eV.", "The remaining notes are on the crystal's structure and ground state.", "The magnetic order is undecided, since the lowest states are too close to rank with confidence."]}, "run_times": {"this_property": ["Our DFT code, r²SCAN single point with density of states (20 atoms, 192 k-points, 1,078-point k-mesh for the density of states, spin-polarised): 7.6 min on 16 vCPUs (Intel Xeon)."]}}